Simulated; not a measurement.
{"title": "Ordered monolayers of R–Si(OH)₃ (R = dodecyl) on α-cristobalite SiO₂(101) with 4.9 single silanols per nm²", "method": "Plane-wave PAW DFT in VASP 6.6.1, at 0 K with no vibrations. rev-vdW-DF2 relaxed the structures, and r²SCAN+rVV10, optB88-vdW and BEEF-vdW are single points on those. The three vdW-DFs use VASP's recommended PAW datasets at 500 eV, and r²SCAN+rVV10 harder ones at 600 eV. The single points have real-space projectors, a dipole correction and on a metal a finer mesh of k-points than the relaxations. Smearing is Gaussian, of 0.15 eV on a metal and otherwise 0.03, and energies are extrapolated to none. At each density, rigid molecules with extended chains were packed from random starts, the learned potential PET-MAD-S with D3 relaxed and varied the best of those, and DFT relaxed the lowest few. The free molecule is the lowest of up to four conformers, with its chain extended.", "known_errors": "This kind of calculation missed our marks against measured monolayers, each of which was compared at its measured density, or else at the one with the lowest energy per molecule. For 33 layers the change of work function was off by 0.5 to 0.6 eV (69 to 87%, by the functional), mostly too negative, which is about as poor as guessing one value. Only 8 of those were measured from a clean face, and there rev-vdW-DF2 was off by 0.4 eV (56%). The tilts of 22 were off by 23° (109%), mostly too large. The thicknesses of 13 were off by 18%, and the densities of 18 by 19%, both mostly too small. The energies are unchecked. A second, harder search of 55 random layers found a packing over 0.1 eV lower for 3 of them, by up to 0.3 eV (16%). It moved their changes of work function, which depend strongly on the packing, by about 0.14 eV (12%) on average, and by up to 1.6 eV. Finer k-points moved 16 layers' energies by at most 0.02 eV (0.3% on average). The layer is a perfect crystal with at most three molecules in its cell, on a flat face. So small a cell can space the heads unevenly, which overstates a layer's crowding. A real layer has disordered chains, domains and pinholes, and may rebuild the face, as thiolates do on Cu, Ag and Au by binding adatoms. The search started from the stated form of the head, with acidic protons free to move, so another form may be lower. No barrier to forming the layer, or to its falling apart, was calculated. The energies leave out the entropy that a gas loses on binding, and any solvent, so they don't by themselves say which density forms. Its silanols aren't condensed with each other, as a real silane layer's partly are.", "face": {"name": "α-cristobalite SiO₂(101) with 4.9 single silanols per nm²", "made": "The slab was cut from the bulk crystal, with two sheets of tetrahedra. Its lowest layers are held at the bulk's places, and their cut bonds are capped with H. Its top was annealed with the learned potential PET-MAD-S 1.6, and r²SCAN+rVV10 then chose among several forms. It keeps the lattice constants of r²SCAN+rVV10, and was relaxed again in each layer's own cell."}, "molecule": {"formula": "C₁₂H₂₈O₃Si", "smiles": "O[Si](O)(O)CCCCCCCCCCCC", "R": "dodecyl"}, "equation": "O–H* + R–Si(OH)₃ → O–Si(OH)₂R* + H₂O", "notation": "* marks what is on the face, and a negative energy is downhill from the clean face and the gas. A tilt is from the face's normal, and the thickness runs from the clean face's highest atom to each molecule's highest, both other than H, and is averaged over the cell's molecules. The change of work function is that of the vacuum level over the face, against that under the slab. It leaves out band bending.", "layers": [{"molecules_per_nm²": 4.9, "area_per_molecule_Å²": 20.4, "molecules_in_the_cell": 2, "k_points": "4×2", "energy_of_the_equation_per_molecule_eV": {"rev-vdW-DF2": -1.57, "r²SCAN+rVV10": -1.64, "optB88-vdW": -2.11, "BEEF-vdW": -1.16}, "energy_per_area_in_rev-vdW-DF2_eV_per_nm²": -7.7, "tilt_of_each_tail_degrees": [31, 30], "thickness_Å": 15.0, "gauche_bonds_within_the_cell's_tails": 0, "each_molecule's_bonds_to_the_face_Å": ["Si–O 1.65", "Si–O 1.68"], "packings_relaxed_with_the_potential": 80, "DFT's_other_packings_above_it_eV_per_molecule": [0.05, 0.12]}, {"molecules_per_nm²": 2.45, "area_per_molecule_Å²": 40.8, "molecules_in_the_cell": 1, "k_points": "4×2", "energy_of_the_equation_per_molecule_eV": {"rev-vdW-DF2": -1.56, "r²SCAN+rVV10": -1.54, "optB88-vdW": -2.04, "BEEF-vdW": -1.37}, "energy_per_area_in_rev-vdW-DF2_eV_per_nm²": -3.8, "tilt_of_each_tail_degrees": [63], "thickness_Å": 8.5, "gauche_bonds_within_the_cell's_tails": 0, "each_molecule's_bonds_to_the_face_Å": ["Si–O 1.69"], "packings_relaxed_with_the_potential": 80, "DFT's_other_packings_above_it_eV_per_molecule": [0.07, 0.14]}], "between_the_densities": {"molecules_per_nm²_with_the_lowest_energy_per_molecule": {"rev-vdW-DF2": 4.9, "r²SCAN+rVV10": 4.9, "optB88-vdW": 4.9, "BEEF-vdW": 2.45}, "one_density_is_within_0.05_eV_of_the_lowest_in_every_method": false, "energy_of_each_added_molecule_eV": {"from 2.45 to 4.90 per nm²": {"rev-vdW-DF2": -1.6, "r²SCAN+rVV10": -1.7, "optB88-vdW": -2.2, "BEEF-vdW": -0.9}}, "note": "An added molecule's energy is a small difference between two layers, which magnifies their errors several times."}, "structure_of_one_layer": {"molecules_per_nm²": 4.9, "cell_Å": [[3.727, -3.173, 0.0], [5.402, 6.346, 0.0], [0.0, 0.0, 48.0]], "atoms_Å": ["O 5.86 1.10 2.33 held", "Si 6.59 2.54 2.35 held", "H 7.08 2.81 1.00 held", "O 5.54 3.69 2.77 held", "Si 2.25 0.29 2.84 held", "H 1.73 0.18 1.47 held", "O 3.73 -0.36 2.90 held", "O 2.38 1.84 3.29 held", "Si 5.23 0.02 3.35 held", "O 7.81 2.58 3.41 held", "Si 5.38 4.89 3.86", "O 1.29 -0.49 3.89", "O 5.24 0.59 4.87", "O 5.21 4.31 5.36", "O 4.09 -0.83 6.84", "Si 4.81 0.56 6.43", "O 3.80 1.80 6.71", "Si 5.95 4.56 6.79", "O 7.42 3.87 6.80", "O 0.72 -0.22 7.17", "Si 3.45 -2.15 7.52", "O 6.13 0.75 7.37", "Si 3.64 2.97 7.84", "O 5.01 3.86 7.92", "O 3.27 -1.99 9.14", "O 3.43 2.30 9.29", "Si 2.66 2.28 10.75", "O 2.23 0.72 11.02", "O 1.42 3.38 10.67", "C 3.77 2.85 12.11", "C 3.11 2.99 13.50", "C 2.82 1.66 14.20", "C 2.23 1.88 15.60", "C 2.01 0.59 16.39", "C 1.40 0.83 17.76", "C 1.20 -0.44 18.58", "C 0.56 -0.20 19.95", "C 0.36 -1.47 20.77", "C -0.29 -1.22 22.13", "C -0.51 -2.49 22.95", "C -1.13 -2.22 24.32", "H 1.55 0.21 10.52", "H 0.53 3.14 10.37", "H 4.20 3.82 11.80", "H 4.62 2.14 12.17", "H 2.16 3.56 13.40", "H 3.77 3.59 14.15", "H 2.14 1.04 13.59", "H 3.76 1.09 14.29", "H 2.89 2.55 16.18", "H 1.26 2.41 15.50", "H 1.36 -0.10 15.81", "H 2.98 0.06 16.50", "H 0.42 1.34 17.64", "H 2.04 1.53 18.33", "H 0.58 -1.16 18.01", "H 2.18 -0.94 18.73", "H -0.42 0.30 19.80", "H 1.18 0.52 20.52", "H -0.26 -2.19 20.19", "H 1.34 -1.96 20.92", "H 0.33 -0.51 22.70", "H -1.27 -0.71 21.97", "H 0.46 -3.00 23.08", "H -1.15 -3.19 22.38", "H -1.28 -3.15 24.89", "H -2.11 -1.72 24.22", "H -0.48 -1.55 24.92", "Si 2.16 -2.47 10.30", "O 1.73 -4.01 9.88", "O 0.85 -1.46 10.22", "C 2.86 -2.36 12.02", "C 1.76 -2.67 13.05", "C 2.26 -2.93 14.47", "C 1.10 -3.28 15.41", "C 1.51 -3.83 16.78", "C 0.29 -4.25 17.61", "C 0.65 -4.88 18.96", "C -0.58 -5.30 19.77", "C -0.23 -5.91 21.12", "C -1.45 -6.33 21.94", "C -1.09 -6.88 23.32", "C -2.31 -7.34 24.13", "H 0.84 -4.38 10.08", "H 0.13 -1.72 9.61", "H 3.29 -1.36 12.21", "H 3.68 -3.09 12.11", "H 1.20 -3.58 12.73", "H 1.01 -1.85 13.06", "H 2.99 -3.76 14.45", "H 2.81 -2.04 14.85", "H 0.46 -2.39 15.55", "H 0.46 -4.03 14.91", "H 2.17 -4.71 16.63", "H 2.10 -3.08 17.33", "H -0.31 -4.98 17.02", "H -0.36 -3.38 17.77", "H 1.30 -5.76 18.79", "H 1.25 -4.16 19.55", "H -1.18 -6.02 19.18", "H -1.24 -4.42 19.92", "H 0.42 -6.79 20.96", "H 0.37 -5.18 21.70", "H -2.12 -5.46 22.07", "H -2.03 -7.09 21.38", "H -0.53 -6.12 23.89", "H -0.39 -7.73 23.19", "H -2.02 -7.76 25.10", "H -2.87 -8.11 23.58", "H -2.99 -6.49 24.32"]}, "run_times": ["rev-vdW-DF2 relaxation of a molecule in VASP, with the learned potential PET-MAD-S choosing the steps (44 atoms): 542 s on 32 vCPUs (AMD EPYC).", "single points of a molecule in VASP, in rev-vdW-DF2, optB88-vdW, BEEF-vdW (44 atoms): 470 s on 32 vCPUs (AMD EPYC).", "single points of a molecule in VASP, in r²SCAN+rVV10 (44 atoms): 530 s on 32 vCPUs (AMD EPYC).", "rev-vdW-DF2 relaxation of a molecule in VASP, with the learned potential PET-MAD-S choosing the steps (3 atoms): 206 s on 8 vCPUs (AMD EPYC).", "single points of a molecule in VASP, in rev-vdW-DF2, optB88-vdW, BEEF-vdW (3 atoms): 410 s on 8 vCPUs (AMD EPYC).", "single points of a molecule in VASP, in r²SCAN+rVV10 (3 atoms): 295 s on 8 vCPUs (AMD EPYC).", "search over packings with the learned potential PET-MAD-S and D3 (110 atoms): 1,084 s on 32 vCPUs (AMD EPYC).", "rev-vdW-DF2 relaxation in VASP, with the learned potential PET-MAD-S choosing the steps, 6 runs (69 to 110 atoms): 1,599 to 3,820 s each on 32 vCPUs (AMD EPYC).", "rev-vdW-DF2 relaxation in VASP, with the learned potential PET-MAD-S choosing the steps, 3 runs (28 atoms): 621 to 1,302 s each on 16 vCPUs (AMD EPYC).", "single points in VASP, in rev-vdW-DF2, optB88-vdW, BEEF-vdW, 2 runs (69 to 110 atoms): 718 to 796 s each on 32 vCPUs (AMD EPYC).", "single points in VASP, in r²SCAN+rVV10, 3 runs (28 to 110 atoms): 439 to 1,424 s each on 32 vCPUs (AMD EPYC, Intel Xeon).", "single points in VASP, in rev-vdW-DF2, with spin, 2 runs (69 to 110 atoms): 534 to 741 s each on 32 vCPUs (AMD EPYC).", "single points in VASP, in rev-vdW-DF2, optB88-vdW, BEEF-vdW (28 atoms): 618 s on 16 vCPUs (AMD EPYC).", "search over packings with the learned potential PET-MAD-S and D3 (69 atoms): 374 s on 16 vCPUs (AMD EPYC)."]}